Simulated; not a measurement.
{"series": "Core-level shifts of the host's atoms around a guest on a site of O next to Si on a site of Hf in Hf₀.₅Zr₀.₅O₂ in hafnia's polar orthorhombic form, with Hf and Zr in alternate (001) planes", "what_changes": "the guest and the charge, and with them at times the shape or the kind of site", "about": "These values are gathered from the members' own records, and the series may have further members that aren't given here. A pair of members is compared in the methods that have both. The methods disagree on it if two put it in opposite orders, each by more than any stated margin, and it's otherwise too close to tell if one is within that margin. Signs are counted likewise. A percentage is null where the mean size is within the margin. Agreement between methods doesn't show that they're right.", "quantities": [{"quantity": "the O 1s shift of any O that is bonded to H, or else of the defect's own O, or else of the one whose bonds it changes most, or if our count of bonds finds none, of the one within 5.5 Å that has the largest initial-state shift, against its own site in the perfect crystal (or, if it's on none, the mean of the sites), in eV", "methods_and_checks": ["Each is a ΔSCF shift in VASP, with a whole core hole, on r²SCAN's structure in a cell of 144 sites, and is positive for a higher binding energy. A small v is a vacancy. This method missed its lab check: r²SCAN's shifts of hosts' atoms were a mean 56% off those measured for the same bonds at surfaces, at interfaces and in films, mostly too large at charged defects and too small at neutral ones, and its shifts of guests were 89% off. That of Si–H in silicon had the wrong sign, and no metal's line was checked."], "members": [{"member": "C_O–Si_Hf(+2)", "note": "The O is on or near a site of its own, 1.7 Å from the nearest part of the defect, and has 1 Si at 1.69 Å, 1 Zr at 2.19 Å and 1 Hf at 2.25 Å. The empty site of O is of kind 1 of 4, which has 2 Hf at 2.12 to 2.24 Å and 2 Zr at 2.15 to 2.26 Å in the perfect crystal.", "r²SCAN": 0.87, "HSE06": 0.87, "PBEsol": 0.83}, {"member": "N_O–Si_Hf(+3)", "note": "The O is on or near a site of its own, 1.5 Å from the nearest part of the defect, and has 1 N at 1.47 Å, 1 Hf at 2.12 Å and 1 Zr at 2.35 Å. The empty site of O is of kind 3 of 4, which has 2 Hf at 2.04 to 2.13 Å and 1 Zr at 2.17 Å in the perfect crystal.", "r²SCAN": 2.21, "HSE06": 2.27, "PBEsol": 2.15}], "agreement": {"margin": 0.1, "all methods": {"on_each_member's_sign": {"agree": 2, "disagree": 0}, "on_each_pair's_order": {"agree": 1, "disagree": 0}}, "HSE06 against r²SCAN": {"on_each_member's_sign": {"agree": 2, "disagree": 0}, "on_each_pair's_order": {"agree": 1, "disagree": 0}, "mean_difference": 0.03, "mean_absolute_difference_as_percent_of_the_mean_size": 1.9, "mean_absolute_difference_in_changes_between_members_as_percent_of_their_mean_size": 4.5}, "PBEsol against r²SCAN": {"on_each_member's_sign": {"agree": 2, "disagree": 0}, "on_each_pair's_order": {"agree": 1, "disagree": 0}, "mean_difference": -0.05, "mean_absolute_difference_as_percent_of_the_mean_size": 3.2, "mean_absolute_difference_in_changes_between_members_as_percent_of_their_mean_size": 1.5}}}, {"quantity": "the Hf 4f shift of the defect's own Hf, or else of the one whose bonds it changes most, or if our count of bonds finds none, of the one within 5.5 Å that has the largest initial-state shift, against its own site in the perfect crystal (or, if it's on none, the mean of the sites), in eV", "methods_and_checks": ["Each is a ΔSCF shift in VASP, with a whole core hole, on r²SCAN's structure in a cell of 144 sites, and is positive for a higher binding energy. A small v is a vacancy. This method missed its lab check: r²SCAN's shifts of hosts' atoms were a mean 56% off those measured for the same bonds at surfaces, at interfaces and in films, mostly too large at charged defects and too small at neutral ones, and its shifts of guests were 89% off. That of Si–H in silicon had the wrong sign, and no metal's line was checked. In our tests on a few gas molecules, this PAW file for Hf, with its frozen core, made Hf 4f shifts from the HfO₂ molecule's line about 0.3 eV (19%) larger than all-electron ΔSCF's in PySCF."], "members": [{"member": "F_O–Si_Hf(+1)", "note": "The Hf is on or near a site of its own, 2.1 Å from the nearest part of the defect, and has 1 F at 2.07 Å and 6 O at 2.10 to 2.22 Å. The site of O that holds F is of kind 3 of 4, which has 2 Hf at 2.04 to 2.13 Å and 1 Zr at 2.17 Å in the perfect crystal.", "r²SCAN": 0.38, "HSE06": 0.39, "PBEsol": 0.36}, {"member": "F_O–Si_Hf(-1)", "note": "The Hf is on or near a site of its own, 2.1 Å from the nearest part of the defect, and has 6 O at 2.06 to 2.20 Å and 1 F at 2.10 Å. The site of O that holds F is of kind 2 of 4, which has 2 Hf at 2.13 to 2.25 Å and 2 Zr at 2.13 to 2.26 Å in the perfect crystal.", "r²SCAN": -0.34, "HSE06": -0.3, "PBEsol": -0.34}, {"member": "N_O–Si_Hf(-1)", "note": "The Hf is on or near a site of its own, 2.2 Å from the nearest part of the defect, and has 6 O at 2.03 to 2.29 Å and 1 N at 2.23 Å. The site of O that holds N is of kind 1 of 4, which has 2 Hf at 2.12 to 2.24 Å and 2 Zr at 2.15 to 2.26 Å in the perfect crystal.", "r²SCAN": -0.47, "HSE06": -0.49, "PBEsol": -0.44}], "agreement": {"margin": 0.1, "all methods": {"on_each_member's_sign": {"agree": 3, "disagree": 0}, "on_each_pair's_order": {"agree": 2, "disagree": 0, "too_close_to_tell": 1}}, "HSE06 against r²SCAN": {"on_each_member's_sign": {"agree": 3, "disagree": 0}, "on_each_pair's_order": {"agree": 3, "disagree": 0}, "mean_difference": 0.01, "mean_absolute_difference_as_percent_of_the_mean_size": 5.9, "mean_absolute_difference_in_changes_between_members_as_percent_of_their_mean_size": 7.1}, "PBEsol against r²SCAN": {"on_each_member's_sign": {"agree": 3, "disagree": 0}, "on_each_pair's_order": {"agree": 2, "disagree": 0, "too_close_to_tell": 1}, "mean_difference": 0.00333, "mean_absolute_difference_as_percent_of_the_mean_size": 4.2, "mean_absolute_difference_in_changes_between_members_as_percent_of_their_mean_size": 5.9}}}]}